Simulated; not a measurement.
{"property": "nucleation of a metal on a surface: a small cluster, flat against heaped", "metal": "Cu", "atoms": 6, "substrate": "bare β-Mo₂N(001)", "series": ["Cu clusters on bare β-Mo₂N(001), by the number of atoms", "Clusters of 6 atoms on bare β-Mo₂N(001), by the metal", "Clusters of 6 Cu atoms, by the substrate"], "slab": "The slab was cut from the bulk crystal, with 4 atomic layers. The lowest 2 are held at the bulk's places. Its cell has 96 atoms. In r²SCAN+rVV10 this slab is slightly lower with weak magnetic moments, which may be an artefact of the functional.", "method": "Plane-wave PAW DFT, with a dipole correction, a 3×3 k-mesh and 0.15 eV of Gaussian smearing, from which the energies are extrapolated to none. PBEsol (cutoff 510 eV) chose the structures. r²SCAN+rVV10 (510 eV) and RPBE (510 eV) relaxed those again wherever they give a value, with no wider search. All are on r²SCAN+rVV10's lattice. In the DFT code each final energy had a search for lower electronic states with collinear spins, which doesn't try every magnetic order. There is no spin–orbit, zero-point or thermal term, and no vibrations were calculated. The free atom is in each method's lowest state, which needn't be the real atom's.", "search": "The learned potentials PET-MAD-S v1.6.0 and PET-OMat-S v1.0.0 (with D3) and a third one relaxed 490 random, grown and altered starts, and any that split or came within 4.3 Å of its periodic image was dropped. PBEsol at 450 eV on a 2×2 k-mesh shifted off Γ began to relax 23 of their low structures, and went on with 9, of which 3 had the full settings. A potential also chose some of the relaxations' steps, but every structure here ends on DFT's own forces (at most 0.06 eV/Å, or 0.08 in the other relaxed methods).", "definitions": "A cluster is heaped if an atom sits on top of others, or stands over 1.2 Å above one and clearly further from the slab, so an upright one counts. Any other is called flat, and can be tilted, puckered or even three-dimensional. Either may be a saddle. One under which a bond of the slab has parted counts apart, as reacted. Reactions, alloying and defects weren't searched for. But for their difference, the energies are of the lower of flat and heaped, and a positive binding is a gain.", "known_errors": "This method missed our own marks against measurements. In r²SCAN+rVV10, dimers' binding on metals had a median error of 47% (0.09 eV; always guessing the measured median gives 34%), too strong in 6 of 14, with the right sign in 10 of 11 changes over 0.1 eV. Lone atoms' binding, nearly all on metals, had a median error of 26% (0.53 eV; always guessing the measured median gives 15%), too strong in 21 of 26, with the right sign in 48 of 62 changes over 0.1 eV. Whether the flat cluster of six is the lower gave the observed wetting in 50 of 59 pairs, and wrongly said 'wets' in 9 and 'does not wet' in 0, while guessing that metals alone are wetted gets 50. No nitride, silica or passivated face was among these. A search of twice the effort from another seed, on 25 random pairs of this sort, ended over 0.1 eV lower for 8 of 129 structures and as much higher for 1 (by at most 1.2 eV, or 11% of that one's binding against free atoms). It found 6 forms that the first hadn't, and missed 3. With a denser mesh (and a metal one layer thicker) or a wider sheet, the binding per atom of 12 clusters of four against free atoms moved by at most 0.09 eV (2%). Heaped less flat moved by at most 0.11 eV (10% of its mean size), but for one case whose new search missed the lowest heap, by 2.0 eV.", "doubts": ["Some of these results are doubtful; see the notes after them."], "note": "Its flat form's atoms differ in height by 1.0 Å, so that form isn't a level layer.", "energies_eV": {"heaped less flat, for the whole cluster (positive if flat is lower)": {"PBEsol": 1.64, "RPBE": 1.34}, "binding per atom, against lone adatoms": {"PBEsol": 0.1, "r²SCAN+rVV10": 0.18, "RPBE": 0.11}, "binding of the last atom, against a lone adatom": {"PBEsol": 0.02, "r²SCAN+rVV10": 0.12, "RPBE": -0.04}, "energy per atom over the bulk metal": {"PBEsol": 0.35, "r²SCAN+rVV10": 0.42, "RPBE": 0.3}, "binding per atom, against free atoms": {"PBEsol": 3.73, "r²SCAN+rVV10": 3.72, "RPBE": 2.74}, "binding against two clusters, of 4 and 2 atoms": {"PBEsol": 0.92, "r²SCAN+rVV10": 0.98}, "binding against two clusters, of 3 and 3 atoms": {"PBEsol": 0.63, "r²SCAN+rVV10": 0.73, "RPBE": 0.65}}, "agreement_on_the_sign": {"heaped less flat, for the whole cluster (positive if flat is lower)": "all 2 methods agree", "binding per atom, against lone adatoms": "all 3 methods agree"}, "changes_of_form": ["In r²SCAN+rVV10 the heaped cluster became flat.", "Of the heaped structures that PBEsol followed, 4 became flat. So the one that is given may be barely stable, or a saddle."], "structures_in_PBEsol": {"surface_cell_ang": [[12.01, 0.0], [0.0, 12.01]], "flat": {"shape": "three-dimensional", "raised_atoms": 0, "distances_between_neighbours_ang": [2.36, 2.36, 2.39, 2.54, 2.54], "each_atom's_nearest_in_the_slab_ang": ["Mo 2.56, Mo 2.56, Mo 2.69, Mo 2.77", "N 2.01", "Mo 2.56, Mo 2.61, Mo 2.63, Mo 2.64", "Mo 2.56, Mo 2.56, Mo 2.69, Mo 2.77", "Mo 2.56, Mo 2.61, Mo 2.63, Mo 2.64", "Mo 2.56"], "heights_over_the_clean_slab's_highest_atom_but_H_ang": [1.29, 1.64, 1.24, 1.29, 1.24, 2.25], "largest_move_of_a_slab_atom_but_H_ang": 0.32, "bader_charge_e": -1.08, "atoms'_Hirshfeld_moments_muB": [0.0, 0.0, 0.0, 0.0, 0.0, 0.0], "moment_of_the_cell_muB": 0.0, "work_function_eV": 4.23, "binding_within_the_cluster_lifted_off_and_frozen_eV": 9.03, "binding_of_that_frozen_cluster_to_the_slab_eV": 13.35, "distance_to_its_periodic_image_ang": 6.2, "atoms_from_its_middle_ang": ["Cu -0.23 3.00 -0.20", "Cu -0.49 0.50 0.14", "Cu -0.21 -2.79 -0.25", "Cu -2.99 0.23 -0.20", "Cu 2.79 0.21 -0.25", "Cu 1.13 -1.13 0.76"], "nearest_slab_atoms_ang": ["N -0.17 0.16 -1.81", "Mo -1.69 1.69 -1.85", "Mo 1.34 -1.34 -1.78", "Mo -1.74 -1.39 -1.74", "Mo 1.39 1.74 -1.74", "Mo -1.66 -4.32 -1.82", "Mo 4.32 1.66 -1.82", "Mo 4.32 -1.31 -1.76", "Mo 1.31 -4.32 -1.76", "Mo -1.65 4.65 -1.77", "Mo -4.65 1.65 -1.77", "Mo -4.66 -1.29 -1.81", "Mo 1.29 4.66 -1.82", "N -3.23 -2.88 -1.52", "N 2.88 3.23 -1.52", "N -3.23 3.23 -1.55", "Mo 2.86 0.19 -3.56", "Mo -0.19 -2.86 -3.56", "N 5.84 0.18 -1.55", "N -0.18 -5.84 -1.55", "N 2.90 -2.90 -1.55", "Mo -0.15 3.20 -3.57", "Mo -3.20 0.15 -3.57"]}, "heaped": {"shape": "three-dimensional", "raised_atoms": 1, "distances_between_neighbours_ang": [2.32, 2.35, 2.39, 2.39, 2.4, 2.41, 2.41, 2.5, 2.53, 2.69], "each_atom's_nearest_in_the_slab_ang": ["Mo 2.57, Mo 2.61, Mo 2.65, Mo 2.91", "Mo 2.64", "Mo 4.05", "Mo 2.56, Mo 2.62, Mo 2.64, Mo 2.64", "N 1.97", "N 1.94"], "heights_over_the_clean_slab's_highest_atom_but_H_ang": [1.32, 2.41, 3.4, 1.25, 1.74, 1.68], "largest_move_of_a_slab_atom_but_H_ang": 0.12, "bader_charge_e": -0.38, "atoms'_Hirshfeld_moments_muB": [0.0, 0.0, 0.0, 0.0, 0.0, 0.0], "moment_of_the_cell_muB": 0.0, "work_function_eV": 4.09, "binding_within_the_cluster_lifted_off_and_frozen_eV": 11.08, "binding_of_that_frozen_cluster_to_the_slab_eV": 9.66, "distance_to_its_periodic_image_ang": 7.3, "atoms_from_its_middle_ang": ["Cu 1.41 -0.19 -0.64", "Cu -0.02 1.42 0.44", "Cu 0.49 -0.81 1.43", "Cu -1.69 2.69 -0.72", "Cu 0.87 -2.49 -0.23", "Cu -1.06 -0.62 -0.29"], "nearest_slab_atoms_ang": ["N -1.77 -0.29 -2.06", "N 1.34 -3.36 -1.93", "Mo -0.23 -1.81 -2.42", "Mo -0.14 1.30 -2.20", "Mo 2.80 1.20 -2.30", "Mo 2.82 -1.74 -2.20", "Mo -3.20 4.22 -2.22", "Mo -0.22 4.22 -2.29", "Mo -3.22 1.23 -2.30", "N 1.37 2.79 -2.05", "Mo -3.24 -1.82 -2.25", "Mo -0.22 -4.78 -2.25", "N 4.36 -0.28 -2.00", "Mo -1.70 2.74 -4.02", "N -4.75 2.75 -1.98", "N -1.72 5.76 -1.99", "Mo 1.33 -0.25 -4.03"]}}, "lone_adatom": {"binding_against_the_free_atom_eV": {"PBEsol": 3.63, "r²SCAN+rVV10": 3.54, "RPBE": 2.63}, "in_PBEsol": {"each_atom's_nearest_in_the_slab_ang": ["Mo 2.59, Mo 2.59, Mo 2.61, Mo 2.61"], "heights_over_the_clean_slab's_highest_atom_but_H_ang": [1.19], "largest_move_of_a_slab_atom_but_H_ang": 0.05, "bader_charge_e": -0.31, "atoms'_Hirshfeld_moments_muB": [0.0], "moment_of_the_cell_muB": 0.0, "work_function_eV": 4.04}}, "free_atom's_unpaired_electrons": {"PBEsol": 1.0, "r²SCAN+rVV10": 1.0, "RPBE": 1.0}, "bulk_metal_cohesive_energy_eV": {"PBEsol": 4.08, "r²SCAN+rVV10": 4.14, "RPBE": 3.04}, "clean_slab_in_PBEsol": {"work_function_eV": 3.91}, "other_runs": "Those of the lone adatom, the clean slab and the other references are in this pair's record of two atoms, and each smaller cluster's in its own.", "notes_on_the_results": {"doubts": ["The clean slab is magnetic in r²SCAN+rVV10, which may be an artefact, and the energies there include whatever of that magnetism the metal quenches."]}, "run_times": ["relaxations with a learned potential, and not DFT, 5 runs (102 atoms): 1 to 42 s each on one shared H100.", "search for a cluster's structures on the learned potential PET-MAD-S v1.6.0 (102 atoms): 730 s on 8 vCPUs (AMD EPYC).", "search for a cluster's structures on the learned potential PET-OMat-S v1.0.0 (102 atoms): 552 s on 8 vCPUs (AMD EPYC).", "PBEsol points of a first look at a cluster, in the DFT code, 8 runs (102 atoms): 73 to 179 s each on 8 vCPUs (AMD EPYC, Intel Xeon).", "PBEsol points of a first look at a cluster (first steps chosen on PET-MAD-S v1.6.0, corrected to them), in the DFT code, 8 runs (102 atoms): 97 to 228 s each on 8 vCPUs (AMD EPYC, Intel Xeon).", "PBEsol points of a first look at a cluster (first steps chosen on PET-OMat-S v1.0.0, corrected to them), in the DFT code, 7 runs (102 atoms): 90 to 193 s each on 8 vCPUs (AMD EPYC, Intel Xeon).", "PBEsol points that relax a cluster (first steps chosen on PET-MAD-S v1.6.0, corrected to them), in the DFT code, 3 runs (102 atoms): 119 to 451 s each on 8 vCPUs (AMD EPYC, Intel Xeon).", "PBEsol points that relax a cluster, in the DFT code, 2 runs (102 atoms): 99 to 158 s each on 8 vCPUs (AMD EPYC).", "PBEsol points that relax a cluster (first steps chosen on PET-OMat-S v1.0.0, corrected to them), in the DFT code, 3 runs (102 atoms): 123 to 323 s each on 8 vCPUs (AMD EPYC, Intel Xeon).", "PBEsol points that relax a cluster, with the search for lower states (first steps chosen on PET-MAD-S v1.6.0, corrected to them), in the DFT code (102 atoms): 332 s on 32 vCPUs (AMD EPYC).", "PBEsol points that relax a cluster, with the search for lower states, in the DFT code (102 atoms): 420 s on 32 vCPUs (AMD EPYC).", "PBEsol points that relax a cluster, with the search for lower states (first steps chosen on PET-OMat-S v1.0.0, corrected to them), in the DFT code (102 atoms): 328 s on 32 vCPUs (AMD EPYC).", "r²SCAN+rVV10 points that relax a cluster, with the search for lower states (first steps chosen on PET-MAD-S v1.6.0, corrected to them), in the DFT code (102 atoms): 2,944 s on 32 vCPUs (Intel Xeon).", "RPBE points that relax a cluster, with the search for lower states (first steps chosen on PET-MAD-S v1.6.0, corrected to them), in the DFT code (102 atoms): 363 s on 32 vCPUs (AMD EPYC).", "PBEsol single points of a cluster lifted off its slab, with the search for lower states, in the DFT code, 2 runs (6 atoms): 25 to 60 s each on 8 vCPUs (AMD EPYC).", "r²SCAN+rVV10 points that relax a cluster, with the search for lower states (first steps chosen on PET-OMat-S v1.0.0, corrected to them), in the DFT code (102 atoms): 2,759 s on 32 vCPUs (AMD EPYC).", "r²SCAN+rVV10 points that relax a cluster, with the search for lower states, in the DFT code (102 atoms): 500 s on 32 vCPUs (AMD EPYC).", "RPBE points that relax a cluster, with the search for lower states (first steps chosen on PET-OMat-S v1.0.0, corrected to them), in the DFT code (102 atoms): 402 s on 32 vCPUs (AMD EPYC)."]}